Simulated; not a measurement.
{"formula": "Fe9Rh7", "space_group": "Pm-3m", "property": "magnetocrystalline anisotropy and orbital moments", "method": {"name": "r²SCAN with spin–orbit coupling, by second variation with a local stand-in for r²SCAN's exchange–correlation kernel in the spins' response", "program": "dft", "known_error": "We haven't tested its orbital moments against measurements."}, "notes": ["Orbital moments are means over a site's atoms, within atomic spheres, in second variation, and positive where parallel to the atom's spin.", "The finest k-mesh has 256 points, with 122 empty bands and a smearing of 0.1 eV.", "An element's sites are numbered as they come in the structure.", "The remaining notes are on the crystal's structure and ground state.", "r²SCAN can give a metal moments that are too large, or that the real one lacks, and can choose the wrong order."], "caution": "The crystal's structure or ground state is in some doubt; see the notes after the results.", "values": {"anisotropy_constant_MJ_per_m3": null, "spin_magnetisation_T": 2.01, "orbital_moments_μB": {"spins along a": {"Fe1": 0.044, "Fe2": 0.055, "Rh1": 0.057, "Rh2": 0.052, "Rh3": 0.054}}}, "structure": {"cell": {"a": 5.96}, "sites": [["Fe", "1a", 0, 0, 0], ["Fe", "8g", 0.2473, 0.2473, 0.2473], ["Rh", "1b", 0.5, 0.5, 0.5], ["Rh", "3c", 0, 0.5, 0.5], ["Rh", "3d", 0.5, 0, 0]], "relaxed_in": "r²SCAN", "starting_structure": "a guess, made by putting other elements into another crystal's structure, and relaxing or resizing it with learned potentials"}, "ground_state": {"method": "r²SCAN", "program": "dft", "energy_above_hull_meV_per_atom": 0, "magnetic_order": "ferromagnetic"}, "notes_on_the_results": {"notes": ["Spin–orbit coupling is added to the collinear state by second variation. In r²SCAN the spin moments within atomic spheres are Fe1 2.86, Fe2 3.40, Rh1 1.09, Rh2 1.08, Rh3 1.09 μB.", "The crystal and its order are cubic, so to second order in the coupling no direction is favoured. The fourth-order constant that is left isn't calculated. In a metal it is usually some hundredths of a MJ/m³, but can be much more where an atom has a large orbital moment.", "The remaining notes are on the crystal's structure and ground state.", "The ground state leaves out spin–orbit coupling, which is strong on Rh, and can change or remove the moments, and with them the order and any gap."]}, "run_times": {"this_property": ["r²SCAN single point with force-theorem magnetic anisotropy (16 atoms, 256 k-points, spin-polarised): 33 s on 16 vCPUs (AMD EPYC)."]}}